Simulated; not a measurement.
{"series": "The wires of Mo3Al (A15) along [111]", "what_changes": "the diameter, and with it the cross-section's shape and any surplus element", "about": "These values are gathered from the members' own records, and the series may have further members that aren't given here. A pair of members is compared in the methods that have both. The methods disagree on it if two put it in opposite orders, each by more than any stated margin, and it's otherwise too close to tell if one is within that margin. Signs are counted likewise. A percentage is null where the mean size is within the margin. Agreement between methods doesn't show that they're right.", "quantities": [{"quantity": "the ballistic conductance per area along [111], in 1/(fΩ m²)", "methods_and_checks": [{"for": ["0.42 nm, of Al2Mo6"], "about": "Plane-wave DFT in VASP, for perfect, free-standing cuts through the crystal, relaxed in r²SCAN in their shortest repeat, and scaled to each other method's lattice. Sizes are nominal. The ballistic conductance counts the open channels at 300 K, and isn't a resistivity. It hasn't been checked against measurements."}, {"for": ["0.60 nm, of Al4Mo12", "0.74 nm, of Al6Mo18"], "about": "Plane-wave DFT in VASP, for perfect, free-standing cuts through the crystal, relaxed in r²SCAN in their shortest repeat, and scaled to each other method's lattice. PBEsol+SOC has spin–orbit coupling. Sizes are nominal. The ballistic conductance counts the open channels at 300 K, and isn't a resistivity. It hasn't been checked against measurements."}], "members": [{"member": "0.42 nm, of Al2Mo6", "note": "In PBEsol the structure from r²SCAN's first relaxation is over 10 meV lower than this one, and has a conductance that differs by over a tenth. So any agreement between the methods rests on this structure. An atom moved by 1.7 Å from the ideal cut, so this has partly rebuilt itself, and may no longer have the named faces or the crystal's packing. It has moments in r²SCAN, unlike the bulk in these runs. r²SCAN tends to overestimate a metal's moments, so they may be too large or spurious. In r²SCAN two starts ended in different states of the spins, and this is the lowest that we found. In r²SCAN and RPBE it has a gap, so only thermal carriers conduct, and their number is very unsure, as these functionals usually underestimate gaps. The work function is then counted from within that gap. In PBEsol the conductance changes by over half within 0.1 eV of the chemical potential, so a small error in the levels would move it much.", "r²SCAN": 0.044, "PBEsol": 0.251, "RPBE": 0.136}, {"member": "0.60 nm, of Al4Mo12", "note": "It has moments in r²SCAN, unlike the bulk in these runs. r²SCAN tends to overestimate a metal's moments, so they may be too large or spurious. The methods differ by over half on the largest moment, which is part of their spread. Its moments gain only 24 meV, on few k-points, and weren't checked on denser ones, which removed some such gains in other wires. PBEsol's state has some spin, which PBEsol+SOC leaves out, so their difference needn't have the size, or even the sign, of spin–orbit coupling's own effect.", "r²SCAN": 0.261, "PBEsol": 0.241, "RPBE": 0.247, "PBEsol+SOC": 0.229}, {"member": "0.74 nm, of Al6Mo18", "note": "It has moments in r²SCAN, unlike the bulk in these runs. r²SCAN tends to overestimate a metal's moments, so they may be too large or spurious. The methods differ by over half on the largest moment, which is part of their spread. In r²SCAN two starts ended in different states of the spins, and this is the lowest that we found. ", "r²SCAN": 0.472, "PBEsol": 0.703, "RPBE": 0.696, "PBEsol+SOC": 0.673}], "agreement": {"margin": 0.02, "all methods": {"on_each_member's_sign": {"agree": 3, "disagree": 0}, "on_each_pair's_order": {"agree": 2, "disagree": 0, "too_close_to_tell": 1}}, "PBEsol against r²SCAN": {"on_each_member's_sign": {"agree": 3, "disagree": 0}, "on_each_pair's_order": {"agree": 2, "disagree": 0, "too_close_to_tell": 1}, "mean_difference": 0.139, "mean_absolute_difference_as_percent_of_the_mean_size": 58.9, "mean_absolute_difference_in_changes_between_members_as_percent_of_their_mean_size": 58.6}, "RPBE against r²SCAN": {"on_each_member's_sign": {"agree": 3, "disagree": 0}, "on_each_pair's_order": {"agree": 3, "disagree": 0}, "mean_difference": 0.101, "mean_absolute_difference_as_percent_of_the_mean_size": 42.5, "mean_absolute_difference_in_changes_between_members_as_percent_of_their_mean_size": 55.6}, "PBEsol+SOC against r²SCAN": {"on_each_member's_sign": {"agree": 2, "disagree": 0}, "on_each_pair's_order": {"agree": 1, "disagree": 0}, "mean_difference": 0.0845, "mean_absolute_difference_as_percent_of_the_mean_size": 31.8, "mean_absolute_difference_in_changes_between_members_as_percent_of_their_mean_size": 110.4}}}, {"quantity": "the excess energy over the bulk and any surplus element, for the nominal surface, in J/m²", "methods_and_checks": [{"for": ["0.42 nm, of Al2Mo6"], "about": "Plane-wave DFT in VASP, for perfect, free-standing cuts through the crystal, relaxed in r²SCAN in their shortest repeat, and scaled to each other method's lattice. Sizes are nominal. The ballistic conductance counts the open channels at 300 K, and isn't a resistivity. It hasn't been checked against measurements."}, {"for": ["0.60 nm, of Al4Mo12", "0.74 nm, of Al6Mo18"], "about": "Plane-wave DFT in VASP, for perfect, free-standing cuts through the crystal, relaxed in r²SCAN in their shortest repeat, and scaled to each other method's lattice. PBEsol+SOC has spin–orbit coupling. Sizes are nominal. The ballistic conductance counts the open channels at 300 K, and isn't a resistivity. It hasn't been checked against measurements."}], "members": [{"member": "0.42 nm, of Al2Mo6", "note": "In PBEsol the structure from r²SCAN's first relaxation is over 10 meV lower than this one, and has a conductance that differs by over a tenth. So any agreement between the methods rests on this structure. An atom moved by 1.7 Å from the ideal cut, so this has partly rebuilt itself, and may no longer have the named faces or the crystal's packing. It has moments in r²SCAN, unlike the bulk in these runs. r²SCAN tends to overestimate a metal's moments, so they may be too large or spurious. In r²SCAN two starts ended in different states of the spins, and this is the lowest that we found. In r²SCAN and RPBE it has a gap, so only thermal carriers conduct, and their number is very unsure, as these functionals usually underestimate gaps. The work function is then counted from within that gap. In PBEsol the conductance changes by over half within 0.1 eV of the chemical potential, so a small error in the levels would move it much.", "r²SCAN": 2.89, "PBEsol": 3.05, "RPBE": 2.47}, {"member": "0.60 nm, of Al4Mo12", "note": "It has moments in r²SCAN, unlike the bulk in these runs. r²SCAN tends to overestimate a metal's moments, so they may be too large or spurious. The methods differ by over half on the largest moment, which is part of their spread. Its moments gain only 24 meV, on few k-points, and weren't checked on denser ones, which removed some such gains in other wires. PBEsol's state has some spin, which PBEsol+SOC leaves out, so their difference needn't have the size, or even the sign, of spin–orbit coupling's own effect.", "r²SCAN": 3.1, "PBEsol": 3.22, "RPBE": 2.67}, {"member": "0.74 nm, of Al6Mo18", "note": "It has moments in r²SCAN, unlike the bulk in these runs. r²SCAN tends to overestimate a metal's moments, so they may be too large or spurious. The methods differ by over half on the largest moment, which is part of their spread. In r²SCAN two starts ended in different states of the spins, and this is the lowest that we found. ", "r²SCAN": 3.04, "PBEsol": 3.12, "RPBE": 2.6}], "agreement": {"margin": 0.03, "all methods": {"on_each_member's_sign": {"agree": 3, "disagree": 0}, "on_each_pair's_order": {"agree": 3, "disagree": 0}}, "PBEsol against r²SCAN": {"on_each_member's_sign": {"agree": 3, "disagree": 0}, "on_each_pair's_order": {"agree": 3, "disagree": 0}, "mean_difference": 0.12, "mean_absolute_difference_as_percent_of_the_mean_size": 4.0, "mean_absolute_difference_in_changes_between_members_as_percent_of_their_mean_size": 38.1}, "RPBE against r²SCAN": {"on_each_member's_sign": {"agree": 3, "disagree": 0}, "on_each_pair's_order": {"agree": 3, "disagree": 0}, "mean_difference": -0.43, "mean_absolute_difference_as_percent_of_the_mean_size": 14.3, "mean_absolute_difference_in_changes_between_members_as_percent_of_their_mean_size": 9.5}}}]}